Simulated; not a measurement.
{"series": "added Br (3/2 for each (1×1) cell), on bare (100) faces of the class: metallic nitride", "what_changes": "the material, and with it the slab's cell and thickness", "about": "These values are gathered from the members' own records, and the series may have further members that aren't given here. A pair of members is compared in the methods that have both. The methods disagree on it if two put it in opposite orders, each by more than any stated margin, and it's otherwise too close to tell if one is within that margin. Signs are counted likewise. A percentage is null where the mean size is within the margin. Agreement between methods doesn't show that they're right.", "quantities": [{"quantity": "the mean energy of 1/2 Br₂(g) → Br(surface), in eV", "methods_and_checks": ["r²SCAN+rVV10, on the lowest structures that a search on learned potentials and DFT's relaxations found. A mean or a change counts from the starting surface. RPBE and rev-vdW-DF2 are single points on the r²SCAN+rVV10 structures and lattice, and of those only rev-vdW-DF2 has dispersion. The cell keeps the untreated lattice, so a modified layer can be strained. Energies have no zero-point, thermal or spin–orbit terms, and none is a barrier. These values haven't been checked against measurements."], "members": [{"member": "bare HfN(100), at 14.7 per nm²", "note": "Back bonds broken in the cell: 28. Added atoms that lie beneath a neighbour: 0. Atoms other than H, N, O, S and halogens that lie over 1.2 Å from the starting places that they best match: 4 Hf (up to 4.4 Å; 4 lifted by over 1.5 Å, and at most 3.8). New bonds among the surface's own atoms: 4 Hf–N. Its own record lists a doubt.", "r²SCAN+rVV10": -2.21, "RPBE": -1.6, "rev-vdW-DF2": -1.86}, {"member": "bare NbN(100), at 15.5 per nm²", "note": "Back bonds broken in the cell: 16. Added atoms that lie beneath a neighbour: 7. Atoms other than H, N, O, S and halogens that lie over 1.2 Å from the starting places that they best match: 10 Nb (up to 5.3 Å; 8 lifted by over 1.5 Å, and at most 5.3). With so many moved, another matching of the atoms could give far fewer broken and new bonds. The added atoms have parted a group of 32 of its own atoms from the rest, so which atom came from where is unsure. Its own record lists a doubt.", "r²SCAN+rVV10": -1.57, "RPBE": -1.0, "rev-vdW-DF2": -1.32}, {"member": "bare TiN(100), at 16.8 per nm²", "note": "Back bonds broken in the cell: 10. Added atoms that lie beneath a neighbour: 6. Atoms other than H, N, O, S and halogens that lie over 1.2 Å from the starting places that they best match: 2 Ti (up to 6.9 Å; 2 lifted by over 1.5 Å, and at most 6.4). Its own record lists a doubt.", "r²SCAN+rVV10": -1.34, "RPBE": -0.8, "rev-vdW-DF2": -1.1}, {"member": "bare VN(100), at 17.9 per nm²", "note": "Back bonds broken in the cell: 21. Added atoms that lie beneath a neighbour: 6. Atoms other than H, N, O, S and halogens that lie over 1.2 Å from the starting places that they best match: 9 V (up to 8.0 Å; 8 lifted by over 1.5 Å, and at most 8.0). With so many moved, another matching of the atoms could give far fewer broken and new bonds. The added atoms have parted a group of 31 of its own atoms from the rest, so which atom came from where is unsure. Its own record lists a doubt.", "r²SCAN+rVV10": -0.93, "RPBE": -0.5, "rev-vdW-DF2": -0.76}, {"member": "bare ZrN(100), at 14.3 per nm²", "note": "Back bonds broken in the cell: 28. Added atoms that lie beneath a neighbour: 0. Atoms other than H, N, O, S and halogens that lie over 1.2 Å from the starting places that they best match: 4 Zr (up to 4.5 Å; 4 lifted by over 1.5 Å, and at most 3.8). New bonds among the surface's own atoms: 4 Zr–N. Its own record lists a doubt.", "r²SCAN+rVV10": -2.03, "RPBE": -1.43, "rev-vdW-DF2": -1.69}], "agreement": {"margin": 0.03, "all methods": {"on_each_member's_sign": {"agree": 5, "disagree": 0}, "on_each_pair's_order": {"agree": 10, "disagree": 0}}, "RPBE against r²SCAN+rVV10": {"on_each_member's_sign": {"agree": 5, "disagree": 0}, "on_each_pair's_order": {"agree": 10, "disagree": 0}, "mean_difference": 0.55, "mean_absolute_difference_as_percent_of_the_mean_size": 34.0, "mean_absolute_difference_in_changes_between_members_as_percent_of_their_mean_size": 12.9}, "rev-vdW-DF2 against r²SCAN+rVV10": {"on_each_member's_sign": {"agree": 5, "disagree": 0}, "on_each_pair's_order": {"agree": 10, "disagree": 0}, "mean_difference": 0.27, "mean_absolute_difference_as_percent_of_the_mean_size": 16.7, "mean_absolute_difference_in_changes_between_members_as_percent_of_their_mean_size": 14.2}}}, {"quantity": "the change of the work function, in eV", "methods_and_checks": ["r²SCAN+rVV10, on the lowest structures that a search on learned potentials and DFT's relaxations found. A mean or a change counts from the starting surface. RPBE and rev-vdW-DF2 are single points on the r²SCAN+rVV10 structures and lattice, and of those only rev-vdW-DF2 has dispersion. The cell keeps the untreated lattice, so a modified layer can be strained. Energies have no zero-point, thermal or spin–orbit terms, and none is a barrier. These values haven't been checked against measurements. A rebuilt layer's shift of levels depends on the structure that its search ended in, which all the methods share. In 76 such layers a second search moved it by a mean 22% (0.24 eV) in r²SCAN+rVV10, and by up to 2 eV, with a change of sign. It moved 78 plain overlayers' shifts by a mean 4%, and seven of those by 0.05 to 0.5 eV."], "members": [{"member": "bare HfN(100), at 14.7 per nm²", "note": "Its own record lists a doubt.", "r²SCAN+rVV10": 2.32, "RPBE": 2.4, "rev-vdW-DF2": 2.1}, {"member": "bare NbN(100), at 15.5 per nm²", "note": "Its own record lists a doubt.", "r²SCAN+rVV10": 2.9, "RPBE": 2.77, "rev-vdW-DF2": 2.48}, {"member": "bare TiN(100), at 16.8 per nm²", "note": "Its own record lists a doubt.", "r²SCAN+rVV10": 2.67, "RPBE": 2.63, "rev-vdW-DF2": 2.33}, {"member": "bare VN(100), at 17.9 per nm²", "note": "Its own record lists a doubt.", "r²SCAN+rVV10": 2.45, "RPBE": 2.0, "rev-vdW-DF2": 1.66}, {"member": "bare ZrN(100), at 14.3 per nm²", "note": "Its own record lists a doubt.", "r²SCAN+rVV10": 2.95, "RPBE": 2.95, "rev-vdW-DF2": 2.64}], "agreement": {"margin": 0.03, "all methods": {"on_each_member's_sign": {"agree": 5, "disagree": 0}, "on_each_pair's_order": {"agree": 9, "disagree": 1}}, "RPBE against r²SCAN+rVV10": {"on_each_member's_sign": {"agree": 5, "disagree": 0}, "on_each_pair's_order": {"agree": 9, "disagree": 1}, "mean_difference": -0.108, "mean_absolute_difference_as_percent_of_the_mean_size": 5.3, "mean_absolute_difference_in_changes_between_members_as_percent_of_their_mean_size": 69.6}, "rev-vdW-DF2 against r²SCAN+rVV10": {"on_each_member's_sign": {"agree": 5, "disagree": 0}, "on_each_pair's_order": {"agree": 9, "disagree": 1}, "mean_difference": -0.416, "mean_absolute_difference_as_percent_of_the_mean_size": 15.7, "mean_absolute_difference_in_changes_between_members_as_percent_of_their_mean_size": 73.1}}}]}